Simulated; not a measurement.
{"series": "Core-level shifts of the host's atoms around a guest on a site of Se next to Re on a site of W in bulk 2H-WSe₂", "what_changes": "the guest and the charge, and with them at times the shape or the kind of site", "about": "These values are gathered from the members' own records, and the series may have further members that aren't given here. A pair of members is compared in the methods that have both. The methods disagree on it if two put it in opposite orders, each by more than any stated margin, and it's otherwise too close to tell if one is within that margin. Signs are counted likewise. A percentage is null where the mean size is within the margin. Agreement between methods doesn't show that they're right.", "quantities": [{"quantity": "the Se 3d shift of any Se that is bonded to H, or else of the defect's own Se, or else of the one whose bonds it changes most, or if our count of bonds finds none, of the one within 5.5 Å that has the largest initial-state shift, against its own site in the perfect crystal (or, if it's on none, the mean of the sites), in eV", "methods_and_checks": ["Each is a ΔSCF shift in VASP, with a whole core hole, on r²SCAN's structure in a cell of 120 sites, and is positive for a higher binding energy. A small v is a vacancy. This method missed its lab check: r²SCAN's shifts of hosts' atoms were a mean 56% off those measured for the same bonds at surfaces, at interfaces and in films, mostly too large at charged defects and too small at neutral ones, and its shifts of guests were 89% off. That of Si–H in silicon had the wrong sign, and no metal's line was checked."], "members": [{"member": "Cl_Se–Re_W(0)", "note": "The Se is on or near a site of its own, 2.4 Å from the nearest part of the defect, and has 1 Re at 2.44 Å and 2 W at 2.52 Å.", "r²SCAN": 0.14, "HSE06": 0.12, "PBEsol": 0.12}, {"member": "P_Se–Re_W(0)", "note": "The Se is on or near a site of its own, 2.5 Å from the nearest part of the defect, and has 1 Re at 2.51 Å, 2 W at 2.52 to 2.53 Å and 1 P at 3.22 Å.", "r²SCAN": 0.17, "HSE06": 0.18, "PBEsol": 0.16}], "agreement": {"margin": 0.1, "all methods": {"on_each_member's_sign": {"agree": 2, "disagree": 0}, "on_each_pair's_order": {"agree": 0, "disagree": 0, "too_close_to_tell": 1}}, "HSE06 against r²SCAN": {"on_each_member's_sign": {"agree": 2, "disagree": 0}, "on_each_pair's_order": {"agree": 0, "disagree": 0, "too_close_to_tell": 1}, "mean_difference": -0.005, "mean_absolute_difference_as_percent_of_the_mean_size": 9.7, "mean_absolute_difference_in_changes_between_members_as_percent_of_their_mean_size": null}, "PBEsol against r²SCAN": {"on_each_member's_sign": {"agree": 2, "disagree": 0}, "on_each_pair's_order": {"agree": 0, "disagree": 0, "too_close_to_tell": 1}, "mean_difference": -0.015, "mean_absolute_difference_as_percent_of_the_mean_size": 9.7, "mean_absolute_difference_in_changes_between_members_as_percent_of_their_mean_size": null}}}]}